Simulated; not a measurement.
{"series": "Selective deposition: HfCp(NMe₂)₃ [(cyclopentadienyl)tris(dimethylamido)hafnium] on a layer of MeSO₃H [methanesulfonic acid] on each surface", "what_changes": "the surface", "about": "These values are gathered from the members' own records, and the series may have further members that aren't given here. A pair of members is compared in the methods that have both. The methods disagree on it if two put it in opposite orders, each by more than any stated margin, and it's otherwise too close to tell if one is within that margin. Signs are counted likewise. A percentage is null where the mean size is within the margin. Agreement between methods doesn't show that they're right.", "quantities": [{"quantity": "the whole precursor's adsorption energy on the full layer, in eV", "methods_and_checks": ["Plane-wave PAW DFT on slabs in the DFT code. Learned potentials proposed the structures, r²SCAN+rVV10 converged them, and any other method is a single point on those. Energies have no zero-point terms. Each member has the fastest of its searched reactions, by transition-state theory at 250 °C and 10 Pa, so the sort can change along the series. A product can fall back until its by-product leaves, or until a further step uses it up, which is assumed to take a second. An H atom that splits off an arriving molecule on a metal is assumed not to return. The layer is one packing in a small periodic cell, on an ideal slab, and a missing molecule repeats in every cell. A real layer has a range of gaps, and boundaries and dirt, and can spread aside to make room. A co-reactant can also change it, as by hydrolysing a silane's remaining ligands. So these numbers don't say whether a real film grows. No barrier in a layer has been checked against a measurement. Forty cases on layers were searched again, from another seed and with twice the effort. In r²SCAN+rVV10, 76 bound states moved by 0.06 eV on average (5% of the binding), and three were lower by 0.2 to 0.9 eV. 126 reactions' tops moved by 0.15 eV (13% of their mean distance from the gas's level): 12 were lower by 0.2 to 1.3 eV, and 14 higher by 0.2 to 1.0. So the fastest rate at 250 °C moved over a hundredfold on 17 of 75 faces. Both searches share their potentials and their rules for sites, and can miss the same path. These are calculated steps on ideal slabs, and no forecast of whether or where a film grows, even where the methods agree. A rule that we built on such steps called 22 of 50 published cases of selective deposition rightly (44%), where always saying “no selectivity” gets 25."], "members": [{"member": "amorphous SiO₂ with 4.1 OH per nm²", "r²SCAN+rVV10": -0.74, "optB88-vdW": -0.99, "HSE06-D3(BJ)": -0.84, "ωB97M-V": -0.85}, {"member": "amorphous Si₃N₄ with 4.3 NH₂ and 4.3 NH per nm²", "r²SCAN+rVV10": -0.81, "optB88-vdW": -1.03, "HSE06-D3(BJ)": -0.87, "ωB97M-V": -0.92}, {"member": "bare Cu(111)", "r²SCAN+rVV10": -0.74, "optB88-vdW": -0.93}, {"member": "bare Ru(0001)", "r²SCAN+rVV10": -0.77, "rev-vdW-DF2": -0.64, "optB88-vdW": -0.92}]}, {"quantity": "the energy of the fastest reaction's top on the full layer, from the reactants, in eV"}, {"quantity": "the whole precursor's adsorption energy on the layer with one molecule missing, in eV", "methods_and_checks": ["Plane-wave PAW DFT on slabs in the DFT code. Learned potentials proposed the structures, r²SCAN+rVV10 converged them, and any other method is a single point on those. Energies have no zero-point terms. Each member has the fastest of its searched reactions, by transition-state theory at 250 °C and 10 Pa, so the sort can change along the series. A product can fall back until its by-product leaves, or until a further step uses it up, which is assumed to take a second. An H atom that splits off an arriving molecule on a metal is assumed not to return. The layer is one packing in a small periodic cell, on an ideal slab, and a missing molecule repeats in every cell. A real layer has a range of gaps, and boundaries and dirt, and can spread aside to make room. A co-reactant can also change it, as by hydrolysing a silane's remaining ligands. So these numbers don't say whether a real film grows. No barrier in a layer has been checked against a measurement. Forty cases on layers were searched again, from another seed and with twice the effort. In r²SCAN+rVV10, 76 bound states moved by 0.06 eV on average (5% of the binding), and three were lower by 0.2 to 0.9 eV. 126 reactions' tops moved by 0.15 eV (13% of their mean distance from the gas's level): 12 were lower by 0.2 to 1.3 eV, and 14 higher by 0.2 to 1.0. So the fastest rate at 250 °C moved over a hundredfold on 17 of 75 faces. Both searches share their potentials and their rules for sites, and can miss the same path. These are calculated steps on ideal slabs, and no forecast of whether or where a film grows, even where the methods agree. A rule that we built on such steps called 22 of 50 published cases of selective deposition rightly (44%), where always saying “no selectivity” gets 25."], "members": [{"member": "amorphous SiO₂ with 4.1 OH per nm²", "r²SCAN+rVV10": -0.76, "rev-vdW-DF2": -0.69, "optB88-vdW": -1.05, "HSE06-D3(BJ)": -0.87, "ωB97M-V": -0.81}, {"member": "amorphous Si₃N₄ with 4.3 NH₂ and 4.3 NH per nm²", "r²SCAN+rVV10": -0.96, "rev-vdW-DF2": -0.86, "optB88-vdW": -1.24, "HSE06-D3(BJ)": -1.09, "ωB97M-V": -1.11}, {"member": "bare Cu(111)", "r²SCAN+rVV10": -0.86, "rev-vdW-DF2": -0.72, "optB88-vdW": -1.06}, {"member": "bare Ru(0001)", "r²SCAN+rVV10": -0.72, "rev-vdW-DF2": -0.57, "optB88-vdW": -0.87}]}, {"quantity": "the energy of the fastest reaction's top on the layer with one molecule missing, from the reactants, in eV"}]}